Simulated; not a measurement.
{"series": "Wet etching by OH⁻ with N(CH₃)₄⁺, with 3 further water molecules: Si(GeH₃)–GeH₃, with H or OH on the centre", "what_changes": "the number of OH groups on the centre", "about": "These values are gathered from the members' own records, and the series may have further members that aren't given here. A pair of members is compared in the methods that have both. The methods disagree on it if two put it in opposite orders, each by more than any stated margin, and it's otherwise too close to tell if one is within that margin. Signs are counted likewise. A percentage is null where the mean size is within the margin. Agreement between methods doesn't show that they're right.", "quantities": [{"quantity": "the free-energy barrier at 25 °C, in kJ/mol, as the largest rise from the separate reactants, their complex or an intermediate", "methods_and_checks": ["Each cluster is a free molecule, whose name gives the bond that breaks after a dash, or as atoms 1 and 2 of its SMILES, and one step's rate isn't a film's etch rate. The functionals' values are def2-TZVPD single points by PySCF 2.15.1, in SMD water unless another continuum is named, on B3LYP-D4's structures, which a learned potential proposed, and with B3LYP-D4's vibrations. Any CCSD(T) is Psi4 1.11's DLPNO, with MP2's correction to the basis limit and ωB97M-V's solvation. The separate reactants are the cluster alone, and the etchant with its waters, each at 1 mol/L but for water, which is pure. Every method's barrier is along the path whose top is the lowest found by ωB97M-V, though it may start from a minimum beside that path, and every method's highest free energy is on that same path, which needn't be the lowest by the other methods. These calculations missed their check against measurements. ωB97M-V's barriers are 13 kJ/mol (17%) off on average for molecules in water, and order 49 of 53 clearly different pairs rightly, but its differences are about as far off as the measured ones are large. Against films' etch rates it's 27 kJ/mol (30%) off for Si, Ge and their compounds, and 44 (54%) too low for metals' oxides. It orders only 24 of 35 clear pairs of films rightly, and wrongly makes nitride faster than silica in dilute HF, and Ge slower than Si in H₂O₂.", "Water's own path also runs in such a bath, so a barrier above water's doesn't mean that this etchant slows the step.", "The etchant's parts start together, and the cost of bringing them together from a dilute bath is left out."], "members": [{"member": "SiH₂(GeH₃)–GeH₃", "note": "Associative. Its zero leaves out the coming together of C₄H₁₂N⁺ and OH⁻ from a dilute bath, whose free energy is +6 kJ/mol by ωB97M-V at 1 mol/L, from three waters round each.", "ωB97M-V": 44.3, "PBE0-D3(BJ)": 48.0, "r²SCAN-D4": 47.4, "LC-ωPBE-D3(BJ)": 49.2, "ωB97M-V in C-PCM": 37.7}, {"member": "SiH(GeH₃)(OH)–GeH₃", "note": "Associative. Its zero leaves out the coming together of C₄H₁₂N⁺ and OH⁻ from a dilute bath, whose free energy is +6 kJ/mol by ωB97M-V at 1 mol/L, from three waters round each.", "ωB97M-V": 59.5, "PBE0-D3(BJ)": 65.0, "r²SCAN-D4": 57.4, "LC-ωPBE-D3(BJ)": 64.3, "ωB97M-V in C-PCM": 47.7}, {"member": "Si(GeH₃)(OH)₂–GeH₃", "note": "Associative. Its zero leaves out the coming together of C₄H₁₂N⁺ and OH⁻ from a dilute bath, whose free energy is +6 kJ/mol by ωB97M-V at 1 mol/L, from three waters round each.", "ωB97M-V": 50.4, "PBE0-D3(BJ)": 57.3, "r²SCAN-D4": 52.5, "LC-ωPBE-D3(BJ)": 54.4, "ωB97M-V in C-PCM": 53.4}], "agreement": {"margin": 4.0, "all methods": {"on_each_member's_sign": {"agree": 3, "disagree": 0}, "on_each_pair's_order": {"agree": 2, "disagree": 1}}, "PBE0-D3(BJ) against ωB97M-V": {"on_each_member's_sign": {"agree": 3, "disagree": 0}, "on_each_pair's_order": {"agree": 3, "disagree": 0}, "mean_difference": 5.37, "mean_absolute_difference_as_percent_of_the_mean_size": 10.4, "mean_absolute_difference_in_changes_between_members_as_percent_of_their_mean_size": 21.1}, "r²SCAN-D4 against ωB97M-V": {"on_each_member's_sign": {"agree": 3, "disagree": 0}, "on_each_pair's_order": {"agree": 3, "disagree": 0}, "mean_difference": 1.03, "mean_absolute_difference_as_percent_of_the_mean_size": 4.7, "mean_absolute_difference_in_changes_between_members_as_percent_of_their_mean_size": 34.2}, "LC-ωPBE-D3(BJ) against ωB97M-V": {"on_each_member's_sign": {"agree": 3, "disagree": 0}, "on_each_pair's_order": {"agree": 3, "disagree": 0}, "mean_difference": 4.57, "mean_absolute_difference_as_percent_of_the_mean_size": 8.9, "mean_absolute_difference_in_changes_between_members_as_percent_of_their_mean_size": 5.9}, "ωB97M-V in C-PCM against ωB97M-V": {"on_each_member's_sign": {"agree": 3, "disagree": 0}, "on_each_pair's_order": {"agree": 2, "disagree": 1}, "mean_difference": -5.13, "mean_absolute_difference_as_percent_of_the_mean_size": 13.9, "mean_absolute_difference_in_changes_between_members_as_percent_of_their_mean_size": 97.4}}}, {"quantity": "the path's highest free energy above the separate reactants at 25 °C, in kJ/mol", "methods_and_checks": ["Each cluster is a free molecule, whose name gives the bond that breaks after a dash, or as atoms 1 and 2 of its SMILES, and one step's rate isn't a film's etch rate. The functionals' values are def2-TZVPD single points by PySCF 2.15.1, in SMD water unless another continuum is named, on B3LYP-D4's structures, which a learned potential proposed, and with B3LYP-D4's vibrations. Any CCSD(T) is Psi4 1.11's DLPNO, with MP2's correction to the basis limit and ωB97M-V's solvation. The separate reactants are the cluster alone, and the etchant with its waters, each at 1 mol/L but for water, which is pure. Every method's barrier is along the path whose top is the lowest found by ωB97M-V, though it may start from a minimum beside that path, and every method's highest free energy is on that same path, which needn't be the lowest by the other methods. These calculations missed their check against measurements. ωB97M-V's barriers are 13 kJ/mol (17%) off on average for molecules in water, and order 49 of 53 clearly different pairs rightly, but its differences are about as far off as the measured ones are large. Against films' etch rates it's 27 kJ/mol (30%) off for Si, Ge and their compounds, and 44 (54%) too low for metals' oxides. It orders only 24 of 35 clear pairs of films rightly, and wrongly makes nitride faster than silica in dilute HF, and Ge slower than Si in H₂O₂.", "Water's own path also runs in such a bath, so a barrier above water's doesn't mean that this etchant slows the step.", "The etchant's parts start together, and the cost of bringing them together from a dilute bath is left out."], "members": [{"member": "SiH₂(GeH₃)–GeH₃", "ωB97M-V": 44.3, "PBE0-D3(BJ)": 48.0, "r²SCAN-D4": 47.4, "LC-ωPBE-D3(BJ)": 49.2, "ωB97M-V in C-PCM": 37.7}, {"member": "SiH(GeH₃)(OH)–GeH₃", "ωB97M-V": 37.5, "PBE0-D3(BJ)": 40.4, "r²SCAN-D4": 35.1, "LC-ωPBE-D3(BJ)": 43.1, "ωB97M-V in C-PCM": 25.8}, {"member": "Si(GeH₃)(OH)₂–GeH₃", "ωB97M-V": 29.2, "PBE0-D3(BJ)": 33.2, "r²SCAN-D4": 26.0, "LC-ωPBE-D3(BJ)": 37.4, "ωB97M-V in C-PCM": 16.8}], "agreement": {"margin": 4.0, "all methods": {"on_each_member's_sign": {"agree": 3, "disagree": 0}, "on_each_pair's_order": {"agree": 3, "disagree": 0}}, "PBE0-D3(BJ) against ωB97M-V": {"on_each_member's_sign": {"agree": 3, "disagree": 0}, "on_each_pair's_order": {"agree": 3, "disagree": 0}, "mean_difference": 3.53, "mean_absolute_difference_as_percent_of_the_mean_size": 9.5, "mean_absolute_difference_in_changes_between_members_as_percent_of_their_mean_size": 7.3}, "r²SCAN-D4 against ωB97M-V": {"on_each_member's_sign": {"agree": 3, "disagree": 0}, "on_each_pair's_order": {"agree": 3, "disagree": 0}, "mean_difference": -0.833, "mean_absolute_difference_as_percent_of_the_mean_size": 7.8, "mean_absolute_difference_in_changes_between_members_as_percent_of_their_mean_size": 41.7}, "LC-ωPBE-D3(BJ) against ωB97M-V": {"on_each_member's_sign": {"agree": 3, "disagree": 0}, "on_each_pair's_order": {"agree": 3, "disagree": 0}, "mean_difference": 6.23, "mean_absolute_difference_as_percent_of_the_mean_size": 16.8, "mean_absolute_difference_in_changes_between_members_as_percent_of_their_mean_size": 21.9}, "ωB97M-V in C-PCM against ωB97M-V": {"on_each_member's_sign": {"agree": 3, "disagree": 0}, "on_each_pair's_order": {"agree": 3, "disagree": 0}, "mean_difference": -10.2, "mean_absolute_difference_as_percent_of_the_mean_size": 27.7, "mean_absolute_difference_in_changes_between_members_as_percent_of_their_mean_size": 38.4}}}]}